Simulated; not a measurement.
{"formula": "Rb2BaP4O12", "space_group": "I-4", "property": "Bader charges", "method": {"name": "r²SCAN, with Bader's analysis of the density", "program": "our DFT code", "known_error": "In our tests on over 100 crystals, our DFT code's and VASP's mean charges of an element differed by 0.01 e in the median, and by about 0.3 e at most, in perchlorates, where our DFT code's match a calculation with all the electrons."}, "notes": ["Sites are numbered by element in the order of the structure's list, and are given only where an element's atoms differ by 0.05 e or more.", "A Bader charge is not an oxidation state: in a salt it's usually smaller, and in an alloy it also counts how the atoms share the space.", "Our own script averages the atoms' charges, and gives any maximum of the density on a bond between two like atoms of a non-metal or metalloid to those atoms.", "The remaining notes are on the crystal's structure and ground state.", "The gap in r²SCAN is typically 20 to 30% too narrow, by our tests."], "structure": {"cell": {"a": 7.71, "c": 10.694}, "sites": [["Rb", "4e", 0, 0, 0.1735], ["Ba", "2c", 0, 0.5, 0.25], ["P", "8g", 0.1554, 0.2131, 0.5305], ["O", "8g", 0.0494, 0.8088, 0.5604], ["O", "8g", 0.1286, 0.6892, 0.0445], ["O", "8g", 0.189, 0.7578, 0.3463]], "relaxed_in": "r²SCAN", "starting_structure": "a guess, made by putting other elements into another crystal's structure, and relaxing or resizing it with learned potentials"}, "values": {"mean_charges_e": {"Rb": 0.91, "Ba": 1.71, "P": 3.85, "O": -1.58}, "charges_of_unlike_sites_e": {"O1": -1.61, "O2": -1.56, "O3": -1.56}, "mean_basin_volumes_Å3": {"Rb": 26.4, "Ba": 23.4, "P": 3.0, "O": 17.3}}, "ground_state": {"method": "r²SCAN", "program": "our DFT code", "energy_above_hull_meV_per_atom": 0, "magnetic_order": "none"}, "notes_on_the_results": {"notes": ["The basins leave out 7% of the cell, where the density is under 0.001 electrons per bohr³."]}, "run_times": {"this_property": ["Our DFT code, r²SCAN single point with Bader charges (19 atoms, 5×5×5 k-mesh): 52 s on 4 vCPUs (Intel Xeon)."]}}